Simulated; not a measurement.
{"formula": "Sr2Pd5Si4", "space_group": "Cmce", "property": "plasma frequency and Fermi velocity", "method": {"name": "r²SCAN", "program": "The DFT code and BoltzTraP2 26.3.1", "known_error": "In our tests on 28 metals, its plasma frequencies missed the measured ones by 13% in the median and were mostly too high, most of all in the magnets Fe and FeSn, at 1.7 and 2.6 times the measured."}, "notes": ["BoltzTraP2 interpolated the bands from 637 irreducible k-points. The sums over the Fermi surface are at 300 K, without spin–orbit coupling. The plasma frequency is Drude's, unscreened. All electrons are taken to have one mean free path λ, which isn't calculated. Correlations that make electrons heavier are left out."], "structure": {"cell": {"a": 10.421, "b": 13.958, "c": 5.715}, "sites": [["Sr", "8f", 0, 0.1417, 0.4669], ["Pd", "4a", 0, 0, 0], ["Pd", "8e", 0.25, 0.0248, 0.25], ["Pd", "8e", 0.25, 0.2283, 0.25], ["Si", "16g", 0.1728, 0.1241, 0.9362]], "relaxed_in": "r²SCAN", "starting_structure": "a guess, made by putting other elements into another crystal's structure, and relaxing or resizing it with learned potentials"}, "values": {"plasma_frequency_eV": 2.89, "rms_fermi_velocity_1e5_m_per_s": 4.1, "resistivity_times_mean_free_path_1e-16_ohm_m2": 25.6, "lowest_plasma_frequency_eV": 2.33, "highest_plasma_frequency_eV": 3.69, "resistivity_times_mean_free_path_along_best_axis_1e-16_ohm_m2": 17.2, "resistivity_times_mean_free_path_along_worst_axis_1e-16_ohm_m2": 35.4}, "ground_state": {"method": "r²SCAN", "program": "dft", "energy_above_hull_meV_per_atom": 0, "magnetic_order": "none"}, "notes_on_the_results": {"notes": ["The plasma frequency is 3.69 eV along c, 2.45 along b and 2.33 along a, with a root mean square of 2.89. On their own k-mesh, these sums have 0.36 states per eV and atom at the Fermi level.", "The resistivity times λ is 17.2 × 10⁻¹⁶ Ω m² along c, 32.6 along b and 35.4 along a, with a harmonic mean of 25.6."]}, "run_times": {"this_property": ["r²SCAN single point with band energies, 7 runs (22 atoms, 120 k-points): from 19 s (bands at 42 k-points) to 74 s (bands at 320 k-points) on 16 vCPUs (AMD EPYC), summing to 5.9 min.", "BoltzTraP2, band interpolation and Boltzmann transport, 4 runs (22 atoms, 8 bands): from 3 s (42 irreducible k-points) to 4 s (637 irreducible k-points) on 4 vCPUs (AMD EPYC), summing to 14 s.", "Together these used 96 vCPU-minutes."]}}